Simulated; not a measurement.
{"series": "Wet etching by HF₂⁻, with 3 further water molecules: [M(OH)₃–OSi(OH)₃]⁻", "what_changes": "the element M", "about": "These values are gathered from the members' own records, and the series may have further members that aren't given here. A pair of members is compared in the methods that have both. The methods disagree on it if two put it in opposite orders, each by more than any stated margin, and it's otherwise too close to tell if one is within that margin. Signs are counted likewise. A percentage is null where the mean size is within the margin. Agreement between methods doesn't show that they're right.", "quantities": [{"quantity": "the free-energy barrier at 25 °C, in kJ/mol, as the largest rise from the separate reactants, their complex or an intermediate", "methods_and_checks": ["Each cluster is a free molecule, whose name gives the bond that breaks after a dash, or as atoms 1 and 2 of its SMILES, and one step's rate isn't a film's etch rate. The functionals' values are def2-TZVPD single points by PySCF 2.15.1, in SMD water unless another continuum is named, on B3LYP-D4's structures, which a learned potential proposed, and with B3LYP-D4's vibrations. Any CCSD(T) is Psi4 1.11's DLPNO, with MP2's correction to the basis limit and ωB97M-V's solvation. The separate reactants are the cluster alone, and the etchant with its waters, each at 1 mol/L but for water, which is pure. Every method's barrier is along the path whose top is the lowest found by ωB97M-V, though it may start from a minimum beside that path, and every method's highest free energy is on that same path, which needn't be the lowest by the other methods. These calculations missed their check against measurements. ωB97M-V's barriers are 13 kJ/mol (17%) off on average for molecules in water, and order 49 of 53 clearly different pairs rightly, but its differences are about as far off as the measured ones are large. Against films' etch rates it's 27 kJ/mol (30%) off for Si, Ge and their compounds, and 44 (54%) too low for metals' oxides. It orders only 24 of 35 clear pairs of films rightly, and wrongly makes nitride faster than silica in dilute HF, and Ge slower than Si in H₂O₂.", "A metal starts with at most four neighbours here, fewer than it has in many solids, and so may react far more easily than its film. Its levels include its uptake of water, which is taken to be fast, so they aren't like for like with a nonmetal's. It can take up only the case's own few waters, which it shares with any second metal, so it may still have too few."], "members": [{"member": "[Al(OH)₃–OSi(OH)₃]⁻", "note": "Binding first. Its record lists a doubt.", "ωB97M-V": 44.3, "PBE0-D3(BJ)": 47.4, "LC-ωPBE-D3(BJ)": 45.4, "ωB97M-V in C-PCM": 43.8}, {"member": "[Ga(OH)₃–OSi(OH)₃]⁻", "note": "Binding first. Its record lists a doubt.", "ωB97M-V": 36.7, "PBE0-D3(BJ)": 39.9, "LC-ωPBE-D3(BJ)": 46.3, "ωB97M-V in C-PCM": 39.3}, {"member": "[In(OH)₃–OSi(OH)₃]⁻", "note": "Binding first. Its record lists a doubt.", "ωB97M-V": 24.7, "PBE0-D3(BJ)": 16.4, "r²SCAN-D4": 20.8, "LC-ωPBE-D3(BJ)": 19.8, "ωB97M-V in C-PCM": 28.2}]}, {"quantity": "the path's highest free energy above the separate reactants at 25 °C, in kJ/mol", "methods_and_checks": ["Each cluster is a free molecule, whose name gives the bond that breaks after a dash, or as atoms 1 and 2 of its SMILES, and one step's rate isn't a film's etch rate. The functionals' values are def2-TZVPD single points by PySCF 2.15.1, in SMD water unless another continuum is named, on B3LYP-D4's structures, which a learned potential proposed, and with B3LYP-D4's vibrations. Any CCSD(T) is Psi4 1.11's DLPNO, with MP2's correction to the basis limit and ωB97M-V's solvation. The separate reactants are the cluster alone, and the etchant with its waters, each at 1 mol/L but for water, which is pure. Every method's barrier is along the path whose top is the lowest found by ωB97M-V, though it may start from a minimum beside that path, and every method's highest free energy is on that same path, which needn't be the lowest by the other methods. These calculations missed their check against measurements. ωB97M-V's barriers are 13 kJ/mol (17%) off on average for molecules in water, and order 49 of 53 clearly different pairs rightly, but its differences are about as far off as the measured ones are large. Against films' etch rates it's 27 kJ/mol (30%) off for Si, Ge and their compounds, and 44 (54%) too low for metals' oxides. It orders only 24 of 35 clear pairs of films rightly, and wrongly makes nitride faster than silica in dilute HF, and Ge slower than Si in H₂O₂.", "A metal starts with at most four neighbours here, fewer than it has in many solids, and so may react far more easily than its film. Its levels include its uptake of water, which is taken to be fast, so they aren't like for like with a nonmetal's. It can take up only the case's own few waters, which it shares with any second metal, so it may still have too few."], "members": [{"member": "[Al(OH)₃–OSi(OH)₃]⁻", "ωB97M-V": 37.9, "PBE0-D3(BJ)": 37.3, "r²SCAN-D4": 23.5, "LC-ωPBE-D3(BJ)": 45.2, "ωB97M-V in C-PCM": 31.3}, {"member": "[Ga(OH)₃–OSi(OH)₃]⁻", "ωB97M-V": 36.7, "PBE0-D3(BJ)": 38.3, "LC-ωPBE-D3(BJ)": 46.3, "ωB97M-V in C-PCM": 29.8}, {"member": "[In(OH)₃–OSi(OH)₃]⁻", "ωB97M-V": 11.4, "PBE0-D3(BJ)": 15.9, "r²SCAN-D4": -4.2, "LC-ωPBE-D3(BJ)": 19.8, "ωB97M-V in C-PCM": 7.8}]}]}